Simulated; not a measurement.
{"series": "Adsorption of SiMe3(NMe2) on α-Al₂O₃(1-102)", "what_changes": "how the surface is ended", "about": "These values are gathered from the members' own records, and the series may have further members that aren't given here. A pair of members is compared in the methods that have both. The methods disagree on it if two put it in opposite orders, each by more than any stated margin, and it's otherwise too close to tell if one is within that margin. Signs are counted likewise. A percentage is null where the mean size is within the margin. Agreement between methods doesn't show that they're right.", "quantities": [{"quantity": "adsorption energy, in eV", "methods_and_checks": ["Plane-wave PAW DFT, with one adsorbate in a periodic slab's cell. A learned potential proposed the poses, r²SCAN+rVV10 relaxed the best, and the other functionals took its lowest structure, which they relaxed again on metals and left as it was elsewhere, so another form may be lower in them. Each value is for the lowest structure found in which the adsorbate stays whole, counted from the clean slab and the free adsorbate, and is negative for binding. A member that reacted in every start, or in effect in its lowest structure, is missing. Reactions weren't searched for and no barrier was calculated, so a member with no remark on a lower product may be only metastable too. Members can also differ in their cell, as each one's coverage shows, and unlike surfaces in their slab's thickness and in how fully they're ended."], "members": [{"member": "bare α-Al₂O₃(1-102)", "note": "0.8 per nm²; N bonded to the surface's Al at 2.06 Å; its class is unchecked against measurements", "r²SCAN+rVV10": -1.79, "rev-vdW-DF2": -1.54, "RPBE-D3": -1.61, "HSE06-D3": -1.9, "ωB97M-V": -1.93}, {"member": "fluorinated α-Al₂O₃(1-102), with 8.2 terminal F and 8.2 bridging F per nm²", "note": "0.8 per nm²; N bonded to the surface's Al at 1.89 Å, with 3 Al–O and 1 Al–F bonds of the slab opened; counted from a metastable form of the clean slab; its class is unchecked against measurements", "r²SCAN+rVV10": -2.27, "rev-vdW-DF2": -2.05, "RPBE-D3": -2.05, "HSE06-D3": -2.24, "ωB97M-V": -2.31}, {"member": "hydroxylated α-Al₂O₃(1-102), with 4.1 terminal OH and 4.1 bridging OH per nm²", "note": "0.8 per nm²; hydrogen-bonded; counted from a metastable form of the clean slab; its class is unchecked against measurements", "r²SCAN+rVV10": -0.82, "rev-vdW-DF2": -0.74, "RPBE-D3": -0.82, "HSE06-D3": -0.9, "ωB97M-V": -0.8}], "agreement": {"margin": 0.05, "all methods": {"on_each_member's_sign": {"agree": 3, "disagree": 0}, "on_each_pair's_order": {"agree": 3, "disagree": 0}}, "rev-vdW-DF2 against r²SCAN+rVV10": {"on_each_member's_sign": {"agree": 3, "disagree": 0}, "on_each_pair's_order": {"agree": 3, "disagree": 0}, "mean_difference": 0.183, "mean_absolute_difference_as_percent_of_the_mean_size": 11.3, "mean_absolute_difference_in_changes_between_members_as_percent_of_their_mean_size": 11.7}, "RPBE-D3 against r²SCAN+rVV10": {"on_each_member's_sign": {"agree": 3, "disagree": 0}, "on_each_pair's_order": {"agree": 3, "disagree": 0}, "mean_difference": 0.133, "mean_absolute_difference_as_percent_of_the_mean_size": 8.2, "mean_absolute_difference_in_changes_between_members_as_percent_of_their_mean_size": 15.2}, "HSE06-D3 against r²SCAN+rVV10": {"on_each_member's_sign": {"agree": 3, "disagree": 0}, "on_each_pair's_order": {"agree": 3, "disagree": 0}, "mean_difference": -0.0533, "mean_absolute_difference_as_percent_of_the_mean_size": 4.5, "mean_absolute_difference_in_changes_between_members_as_percent_of_their_mean_size": 9.7}, "ωB97M-V against r²SCAN+rVV10": {"on_each_member's_sign": {"agree": 3, "disagree": 0}, "on_each_pair's_order": {"agree": 3, "disagree": 0}, "mean_difference": -0.0533, "mean_absolute_difference_as_percent_of_the_mean_size": 4.1, "mean_absolute_difference_in_changes_between_members_as_percent_of_their_mean_size": 11.0}}}]}